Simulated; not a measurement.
{"formula": "YMg3Pt12", "space_group": "P4/mmm", "property": "orbital make-up of the electronic states", "method": {"name": "r²SCAN, with Löwdin's projections of the states", "program": "our DFT code", "known_error": "In our tests on 61 crystals, our DFT code and VASP agreed within 0.05 eV on a centre and 1 point on a share nine times in ten, but another choice of orbitals often changes a share by 10 to 60% of itself, and typically moves a centre by 0.1 eV, or by 0.3 for an early metal's d and 0.7 for a metal's p."}, "notes": ["Our DFT code projects the states on free atoms' orbitals, made orthogonal by Löwdin's method, and our own script averages over energy, so counts and shares are approximate.", "A shell's centre is the mean energy of the middle 80% of its filled states, over all its element's atoms, and its marks are the means around their 10% and 90% points. Its count includes its share of the bonds, so a formally empty shell has one too.", "Energies are from the Fermi level, and states are counted down to −12 eV, or −17 for Y 4d. A shell may have gaps between its marks, so its centre is a mean and needn't be a level. Weight in a distant band can pull a mark far out, and the centre too.", "Densities of states are of both spins, and are converged to about 5%, except beside narrow peaks and in dips. Those at the Fermi level are averaged over about 0.1 eV, so beside a steep edge they take in its tail.", "The rest of the states lies in shells that aren't named, such as most elements' outer s, or in no orbital, as between the atoms. Most metals' empty p shells aren't projected on, so their neighbours' counts and shares take in part of that weight.", "The d shell of Y is wide enough to take in part of the neighbours' states, so its weight in the filled states and at the Fermi level can be too high.", "These states are calculated without spin–orbit coupling, which would split Pt 5d."], "structure": {"cell": {"a": 3.977, "c": 15.859}, "sites": [["Y", "1a", 0, 0, 0], ["Mg", "1b", 0, 0, 0.5], ["Mg", "2g", 0, 0, 0.2565], ["Pt", "1c", 0.5, 0.5, 0], ["Pt", "1d", 0.5, 0.5, 0.5], ["Pt", "2h", 0.5, 0.5, 0.2554], ["Pt", "4i", 0, 0.5, 0.1341], ["Pt", "4i", 0, 0.5, 0.3778]], "relaxed_in": "r²SCAN", "starting_structure": "a guess, made by putting other elements into another crystal's structure, and relaxing or resizing it with learned potentials"}, "values": {"filled_shells": {"Y 4d": {"electrons_per_atom": 2.3, "centre_eV": -3.43, "lower_mark_eV": -5.8, "upper_mark_eV": -0.6}, "Pt 5d": {"electrons_per_atom": 9.0, "centre_eV": -3.24, "lower_mark_eV": -5.5, "upper_mark_eV": -1.1}}, "states_at_the_fermi_level_per_eV_per_atom": 0.9, "mean_states_per_eV_per_atom_in_ranges_from_the_fermi_level": {"−1.5 to 0 eV": 0.86, "−0.3 to 0 eV": 0.86, "0 to 0.3 eV": 0.77, "0 to 1.5 eV": 0.3}, "shares_at_the_fermi_level_percent": {"Pt 5d": 75, "Y 4d": 3, "the rest": 22}, "states_at_the_fermi_level_per_eV_per_atom_of_its_element": {"Y 4d": 0.42, "Pt 5d": 0.9}}, "ground_state": {"method": "r²SCAN", "program": "our DFT code", "energy_above_hull_meV_per_atom": 10, "magnetic_order": "none"}, "notes_on_the_results": {"notes": ["Within 1.5 eV of the Fermi level the density of states, per eV and atom and averaged over about 0.1 eV, is highest (1.65) at the lower end of that range. Within 1.5 eV of the Fermi level it is lowest (0.075) at +1.30 eV."]}, "run_times": {"this_property": ["Our DFT code, r²SCAN single point with density of states (16 atoms, 243 k-points, 1,445-point k-mesh for the density of states): 23 s on 16 vCPUs (AMD EPYC)."]}}